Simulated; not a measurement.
{"series": "On the (10-14) face of a dichloride of the CdCl₂ type, a metal atom takes 2 N₂H₄", "what_changes": "the compound", "about": "These values are gathered from the members' own records, and the series may have further members that aren't given here. A pair of members is compared in the methods that have both. The methods disagree on it if two put it in opposite orders, each by more than any stated margin, and it's otherwise too close to tell if one is within that margin. Signs are counted likewise. A percentage is null where the mean size is within the margin. Agreement between methods doesn't show that they're right.", "quantities": [{"quantity": "the energy to take up the last ligand, in eV", "methods_and_checks": ["A model of a step in thermal atomic layer etching. Materials and reagents are varied systematically, so this pair needn't be a known or workable etch. Each value is the energy of its equation's right side less the left, so a large positive one is a very unfavourable step. What isn't in square brackets is a gas. Each gas is the one written molecule, though some would condense or form dimers, as those of Al and Ga do strongly. Plane-wave PAW DFT, with no zero-point terms. Learned potentials proposed the structures, r²SCAN+rVV10 converged them, and any other method is a single point on those. RPBE has no dispersion term, so can put a state that dispersion binds, as it does a large adsorbed molecule, far too high. This sort of step hasn't been checked against measurements on surfaces. With two or more ligands on the atom, one search alone can miss a far lower form. "], "members": [{"member": "CoCl₂", "note": "[Co with 1 N₂H₄] + N₂H₄ → [Co with 2 N₂H₄]. With 1 N₂H₄, 1 of the surface's own Cl has gone to a new site, and that state's energy includes this, on which the methods can differ much. With 2 N₂H₄, 1 of the surface's own Cl has gone to a new site, and that state's energy includes this, on which the methods can differ much. HSE06-D3(BJ), RPBE and rev-vdW-DF2 are less sure here.", "r²SCAN+rVV10": -1.54, "HSE06-D3(BJ)": -1.45, "rev-vdW-DF2": -1.32, "RPBE": -0.76}, {"member": "MgCl₂", "note": "[Mg with 1 N₂H₄] + N₂H₄ → [Mg with 2 N₂H₄]. With 1 N₂H₄, 1 of the surface's own Cl has gone to a new site, and that state's energy includes this, on which the methods can differ much. With 2 N₂H₄, 1 of the surface's own Cl has gone to a new site, and that state's energy includes this, on which the methods can differ much.", "r²SCAN+rVV10": -1.54, "HSE06-D3(BJ)": -1.47, "rev-vdW-DF2": -1.4, "ωB97M-V": -1.53}, {"member": "MnCl₂", "note": "[Mn with 1 N₂H₄] + N₂H₄ → [Mn with 2 N₂H₄]. With 1 N₂H₄, 1 of the surface's own Cl has gone to a new site, and that state's energy includes this, on which the methods can differ much. With 2 N₂H₄, 1 of the surface's own Cl has gone to a new site, and that state's energy includes this, on which the methods can differ much. RPBE is less sure here.", "r²SCAN+rVV10": -1.44, "HSE06-D3(BJ)": -1.36, "rev-vdW-DF2": -1.29, "RPBE": -0.74, "ωB97M-V": -1.45}, {"member": "NiCl₂", "note": "[Ni with 1 N₂H₄] + N₂H₄ → [Ni with 2 N₂H₄]. With 1 N₂H₄, 1 of the surface's own Cl has gone to a new site, and that state's energy includes this, on which the methods can differ much. With 2 N₂H₄, 1 of the surface's own Cl has gone to a new site, and that state's energy includes this, on which the methods can differ much.", "r²SCAN+rVV10": -1.7, "HSE06-D3(BJ)": -1.57, "rev-vdW-DF2": -1.52}]}, {"quantity": "the energy for the atom to leave with its ligands, in eV", "methods_and_checks": ["A model of a step in thermal atomic layer etching. Materials and reagents are varied systematically, so this pair needn't be a known or workable etch. Each value is the energy of its equation's right side less the left, so a large positive one is a very unfavourable step. What isn't in square brackets is a gas. Each gas is the one written molecule, though some would condense or form dimers, as those of Al and Ga do strongly. Plane-wave PAW DFT, with no zero-point terms. Learned potentials proposed the structures, r²SCAN+rVV10 converged them, and any other method is a single point on those. RPBE has no dispersion term, so can put a state that dispersion binds, as it does a large adsorbed molecule, far too high. This sort of step hasn't been checked against measurements on surfaces. With two or more ligands on the atom, one search alone can miss a far lower form. "], "members": [{"member": "CoCl₂", "note": "[Co with 2 N₂H₄] → [vacancy] + CoCl₂(N₂H₄)₂. With 2 N₂H₄, 1 of the surface's own Cl has gone to a new site, and that state's energy includes this, on which the methods can differ much. In r²SCAN+rVV10 another spin of CoCl₂(N₂H₄)₂ lies within 0.3 eV, which the other methods didn't calculate and may prefer. HSE06-D3(BJ), RPBE and rev-vdW-DF2 are less sure here.", "r²SCAN+rVV10": 3.11, "HSE06-D3(BJ)": 3.18, "rev-vdW-DF2": 2.49, "RPBE": 0.42}, {"member": "MgCl₂", "note": "[Mg with 2 N₂H₄] → [vacancy] + MgCl₂(N₂H₄)₂. With 2 N₂H₄, 1 of the surface's own Cl has gone to a new site, and that state's energy includes this, on which the methods can differ much.", "r²SCAN+rVV10": 3.45, "HSE06-D3(BJ)": 3.53, "rev-vdW-DF2": 3.11, "RPBE": 1.42, "ωB97M-V": 3.53}, {"member": "MnCl₂", "note": "[Mn with 2 N₂H₄] → [vacancy] + MnCl₂(N₂H₄)₂. With 2 N₂H₄, 1 of the surface's own Cl has gone to a new site, and that state's energy includes this, on which the methods can differ much.", "r²SCAN+rVV10": 3.16, "HSE06-D3(BJ)": 3.28, "rev-vdW-DF2": 2.65, "RPBE": 0.86, "ωB97M-V": 3.38}, {"member": "NiCl₂", "note": "[Ni with 2 N₂H₄] → [vacancy] + NiCl₂(N₂H₄)₂. With 2 N₂H₄, 1 of the surface's own Cl has gone to a new site, and that state's energy includes this, on which the methods can differ much. In r²SCAN+rVV10 another spin of NiCl₂(N₂H₄)₂ lies within 0.3 eV, which the other methods didn't calculate and may prefer. The Ni ion's spin changes, on which methods differ much.", "r²SCAN+rVV10": 3.72, "HSE06-D3(BJ)": 3.73, "rev-vdW-DF2": 2.6, "RPBE": 0.73, "ωB97M-V": 4.0}], "agreement": {"margin": 0.03, "all methods but RPBE": {"on_each_member's_sign": {"agree": 4, "disagree": 0}, "on_each_pair's_order": {"agree": 4, "disagree": 2}}, "all methods": {"on_each_member's_sign": {"agree": 4, "disagree": 0}, "on_each_pair's_order": {"agree": 4, "disagree": 2}}, "HSE06-D3(BJ) against r²SCAN+rVV10": {"on_each_member's_sign": {"agree": 4, "disagree": 0}, "on_each_pair's_order": {"agree": 6, "disagree": 0}, "mean_difference": 0.07, "mean_absolute_difference_as_percent_of_the_mean_size": 2.1, "mean_absolute_difference_in_changes_between_members_as_percent_of_their_mean_size": 16.0}, "rev-vdW-DF2 against r²SCAN+rVV10": {"on_each_member's_sign": {"agree": 4, "disagree": 0}, "on_each_pair's_order": {"agree": 4, "disagree": 2}, "mean_difference": -0.648, "mean_absolute_difference_as_percent_of_the_mean_size": 19.3, "mean_absolute_difference_in_changes_between_members_as_percent_of_their_mean_size": 115.6}, "ωB97M-V against r²SCAN+rVV10": {"on_each_member's_sign": {"agree": 3, "disagree": 0}, "on_each_pair's_order": {"agree": 3, "disagree": 0}, "mean_difference": 0.193, "mean_absolute_difference_as_percent_of_the_mean_size": 5.6, "mean_absolute_difference_in_changes_between_members_as_percent_of_their_mean_size": 35.7}, "RPBE against r²SCAN+rVV10": {"on_each_member's_sign": {"agree": 4, "disagree": 0}, "on_each_pair's_order": {"agree": 4, "disagree": 2}, "mean_difference": -2.5, "mean_absolute_difference_as_percent_of_the_mean_size": 74.5, "mean_absolute_difference_in_changes_between_members_as_percent_of_their_mean_size": 154.2}}}, {"quantity": "the energy of the whole removal from this site, in eV", "methods_and_checks": ["A model of a step in thermal atomic layer etching. Materials and reagents are varied systematically, so this pair needn't be a known or workable etch. Each value is the energy of its equation's right side less the left, so a large positive one is a very unfavourable step. What isn't in square brackets is a gas. Each gas is the one written molecule, though some would condense or form dimers, as those of Al and Ga do strongly. Plane-wave PAW DFT, with no zero-point terms. Learned potentials proposed the structures, r²SCAN+rVV10 converged them, and any other method is a single point on those. RPBE has no dispersion term, so can put a state that dispersion binds, as it does a large adsorbed molecule, far too high. This sort of step hasn't been checked against measurements on surfaces. With two or more ligands on the atom, one search alone can miss a far lower form. "], "members": [{"member": "CoCl₂", "note": "[surface] + 2 N₂H₄ → [vacancy] + CoCl₂(N₂H₄)₂. In r²SCAN+rVV10 another spin of CoCl₂(N₂H₄)₂ lies within 0.3 eV, which the other methods didn't calculate and may prefer. HSE06-D3(BJ), RPBE and rev-vdW-DF2 are less sure here.", "r²SCAN+rVV10": 0.17, "HSE06-D3(BJ)": 0.52, "rev-vdW-DF2": -0.22, "RPBE": -0.85, "ωB97M-V": 0.61}, {"member": "MgCl₂", "note": "[surface] + 2 N₂H₄ → [vacancy] + MgCl₂(N₂H₄)₂.", "r²SCAN+rVV10": 0.6, "HSE06-D3(BJ)": 0.81, "rev-vdW-DF2": 0.54, "RPBE": 0.02, "ωB97M-V": 0.72}, {"member": "MnCl₂", "note": "[surface] + 2 N₂H₄ → [vacancy] + MnCl₂(N₂H₄)₂.", "r²SCAN+rVV10": 0.43, "HSE06-D3(BJ)": 0.75, "rev-vdW-DF2": 0.17, "RPBE": -0.41, "ωB97M-V": 0.71}, {"member": "NiCl₂", "note": "[surface] + 2 N₂H₄ → [vacancy] + NiCl₂(N₂H₄)₂. In r²SCAN+rVV10 another spin of NiCl₂(N₂H₄)₂ lies within 0.3 eV, which the other methods didn't calculate and may prefer. The Ni ion's spin changes, on which methods differ much.", "r²SCAN+rVV10": 0.52, "HSE06-D3(BJ)": 0.83, "rev-vdW-DF2": -0.24, "RPBE": -0.68, "ωB97M-V": 0.94}], "agreement": {"margin": 0.03, "all methods but RPBE": {"on_each_member's_sign": {"agree": 2, "disagree": 2}, "on_each_pair's_order": {"agree": 2, "disagree": 2, "too_close_to_tell": 2}}, "all methods": {"on_each_member's_sign": {"agree": 0, "disagree": 3, "too_close_to_tell": 1}, "on_each_pair's_order": {"agree": 2, "disagree": 2, "too_close_to_tell": 2}}, "HSE06-D3(BJ) against r²SCAN+rVV10": {"on_each_member's_sign": {"agree": 4, "disagree": 0}, "on_each_pair's_order": {"agree": 5, "disagree": 0, "too_close_to_tell": 1}, "mean_difference": 0.297, "mean_absolute_difference_as_percent_of_the_mean_size": 69.2, "mean_absolute_difference_in_changes_between_members_as_percent_of_their_mean_size": 31.2}, "rev-vdW-DF2 against r²SCAN+rVV10": {"on_each_member's_sign": {"agree": 2, "disagree": 2}, "on_each_pair's_order": {"agree": 4, "disagree": 1, "too_close_to_tell": 1}, "mean_difference": -0.367, "mean_absolute_difference_as_percent_of_the_mean_size": 85.5, "mean_absolute_difference_in_changes_between_members_as_percent_of_their_mean_size": 161.6}, "ωB97M-V against r²SCAN+rVV10": {"on_each_member's_sign": {"agree": 4, "disagree": 0}, "on_each_pair's_order": {"agree": 4, "disagree": 1, "too_close_to_tell": 1}, "mean_difference": 0.315, "mean_absolute_difference_as_percent_of_the_mean_size": 73.3, "mean_absolute_difference_in_changes_between_members_as_percent_of_their_mean_size": 79.7}, "RPBE against r²SCAN+rVV10": {"on_each_member's_sign": {"agree": 0, "disagree": 3, "too_close_to_tell": 1}, "on_each_pair's_order": {"agree": 5, "disagree": 1}, "mean_absolute_difference_as_percent_of_the_mean_size": 211.6, "mean_absolute_difference_in_changes_between_members_as_percent_of_their_mean_size": 147.8}}}, {"quantity": "the energy of the whole removal from the bulk crystal, in eV", "methods_and_checks": ["A model of a step in thermal atomic layer etching. Materials and reagents are varied systematically, so this pair needn't be a known or workable etch. Each value is the energy of its equation's right side less the left, so a large positive one is a very unfavourable step. What isn't in square brackets is a gas. Each gas is the one written molecule, though some would condense or form dimers, as those of Al and Ga do strongly. Plane-wave PAW DFT, with no zero-point terms. Learned potentials proposed the structures, r²SCAN+rVV10 converged them, and any other method is a single point on those. RPBE has no dispersion term, so can put a state that dispersion binds, as it does a large adsorbed molecule, far too high. This sort of step hasn't been checked against measurements on surfaces. With two or more ligands on the atom, one search alone can miss a far lower form. "], "members": [{"member": "CoCl₂", "note": "[Co's share of the crystal] + 2 N₂H₄ → CoCl₂(N₂H₄)₂. In r²SCAN+rVV10 another spin of CoCl₂(N₂H₄)₂ lies within 0.3 eV, which the other methods didn't calculate and may prefer.", "r²SCAN+rVV10": -0.37, "HSE06-D3(BJ)": -0.15, "rev-vdW-DF2": -0.46, "RPBE": -0.96, "ωB97M-V": -0.12}, {"member": "MgCl₂", "note": "[Mg's share of the crystal] + 2 N₂H₄ → MgCl₂(N₂H₄)₂.", "r²SCAN+rVV10": -0.08, "HSE06-D3(BJ)": 0.12, "rev-vdW-DF2": -0.11, "RPBE": -0.43, "ωB97M-V": 0.03}, {"member": "MnCl₂", "note": "[Mn's share of the crystal] + 2 N₂H₄ → MnCl₂(N₂H₄)₂.", "r²SCAN+rVV10": -0.09, "HSE06-D3(BJ)": 0.14, "rev-vdW-DF2": -0.24, "RPBE": -0.62, "ωB97M-V": 0.09}, {"member": "NiCl₂", "note": "[Ni's share of the crystal] + 2 N₂H₄ → NiCl₂(N₂H₄)₂. In r²SCAN+rVV10 another spin of NiCl₂(N₂H₄)₂ lies within 0.3 eV, which the other methods didn't calculate and may prefer. The Ni ion's spin changes, on which methods differ much.", "r²SCAN+rVV10": -0.29, "HSE06-D3(BJ)": 0.08, "rev-vdW-DF2": -0.96, "RPBE": -1.18, "ωB97M-V": 0.09}], "agreement": {"margin": 0.03, "all methods but RPBE": {"on_each_member's_sign": {"agree": 1, "disagree": 3}, "on_each_pair's_order": {"agree": 2, "disagree": 3, "too_close_to_tell": 1}}, "all methods": {"on_each_member's_sign": {"agree": 1, "disagree": 3}, "on_each_pair's_order": {"agree": 2, "disagree": 3, "too_close_to_tell": 1}}, "HSE06-D3(BJ) against r²SCAN+rVV10": {"on_each_member's_sign": {"agree": 1, "disagree": 3}, "on_each_pair's_order": {"agree": 5, "disagree": 0, "too_close_to_tell": 1}, "mean_difference": 0.255, "mean_absolute_difference_as_percent_of_the_mean_size": 122.9, "mean_absolute_difference_in_changes_between_members_as_percent_of_their_mean_size": 48.6}, "rev-vdW-DF2 against r²SCAN+rVV10": {"on_each_member's_sign": {"agree": 4, "disagree": 0}, "on_each_pair's_order": {"agree": 4, "disagree": 1, "too_close_to_tell": 1}, "mean_difference": -0.235, "mean_absolute_difference_as_percent_of_the_mean_size": 113.3, "mean_absolute_difference_in_changes_between_members_as_percent_of_their_mean_size": 185.0}, "ωB97M-V against r²SCAN+rVV10": {"on_each_member's_sign": {"agree": 1, "disagree": 2, "too_close_to_tell": 1}, "on_each_pair's_order": {"agree": 3, "disagree": 1, "too_close_to_tell": 2}, "mean_difference": 0.23, "mean_absolute_difference_as_percent_of_the_mean_size": 110.8, "mean_absolute_difference_in_changes_between_members_as_percent_of_their_mean_size": 82.2}, "RPBE against r²SCAN+rVV10": {"on_each_member's_sign": {"agree": 4, "disagree": 0}, "on_each_pair's_order": {"agree": 4, "disagree": 1, "too_close_to_tell": 1}, "mean_difference": -0.59, "mean_absolute_difference_as_percent_of_the_mean_size": 284.3, "mean_absolute_difference_in_changes_between_members_as_percent_of_their_mean_size": 157.0}}}]}